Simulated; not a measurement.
{"formula": "CaNb4O11", "space_group": "P6_322", "property": "Bader charges", "method": {"name": "r²SCAN, with Bader's analysis of the density", "program": "our DFT code", "known_error": "In our tests on over 100 crystals, our DFT code's and VASP's mean charges of an element differed by 0.01 e in the median, and by about 0.3 e at most, in perchlorates, where our DFT code's match a calculation with all the electrons."}, "notes": ["Sites are numbered by element in the order of the structure's list, and are given only where an element's atoms differ by 0.05 e or more.", "A Bader charge is not an oxidation state: in a salt it's usually smaller, and in an alloy it also counts how the atoms share the space.", "Our own script averages the atoms' charges, and gives any maximum of the density on a bond between two like atoms of a non-metal or metalloid to those atoms.", "The remaining notes are on the crystal's structure and ground state.", "In a wide-gap oxide of Ti, V, Nb, Ta, Mo or W, the gap in r²SCAN is typically 0 to 15% below the measured edge of absorption, by our tests."], "values": {"mean_charges_e": {"Ca": 1.67, "Nb": 2.92, "O": -1.21}, "charges_of_unlike_sites_e": {"O1": -1.25, "O2": -1.17, "O3": -1.22}, "mean_basin_volumes_Å3": {"Ca": 12.6, "Nb": 8.9, "O": 13.8}}, "structure": {"cell": {"a": 6.235, "c": 12.281}, "sites": [["Ca", "2c", "1/3", "2/3", 0.25], ["Nb", "2d", "1/3", "2/3", 0.75], ["Nb", "6g", 0.6426, 0, 0], ["O", "4f", "1/3", "2/3", 0.0345], ["O", "6g", 0.2436, 0, 0], ["O", "12i", 0.0546, 0.4368, 0.6553]], "relaxed_in": "r²SCAN", "starting_structure": "a guess, made by putting other elements into another crystal's structure, and relaxing or resizing it with learned potentials"}, "ground_state": {"method": "r²SCAN", "program": "our DFT code", "energy_above_hull_meV_per_atom": 2, "magnetic_order": "none"}, "notes_on_the_results": {"notes": ["The basins leave out 3% of the cell, where the density is under 0.001 electrons per bohr³."]}, "run_times": {"this_property": ["Our DFT code, r²SCAN single point with Bader charges (32 atoms, 108 k-points): 27 s on 4 vCPUs (AMD EPYC)."]}}